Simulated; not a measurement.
{"material": "amorphous Al₅₂La₂₉Ta₁₀Si₉ oxide", "family": "silicate, aluminate and oxynitride glasses", "design": {"Al": 52, "Mg": 0, "Sr": 0, "La": 29, "Y": 0, "Sc": 0, "Ta": 10, "Ti": 0, "nitrogen": 0}, "nominal_atomic_percent": {"Al": 19.66, "La": 10.96, "Ta": 3.78, "Si": 3.4, "O": 62.19}, "method": "One small cell of this glass, which a learned potential quenched from the melt. r²SCAN in the DFT code relaxed the atoms without spin, in a cell whose volume the potential had set, and HSE06 was run on the result. A gap lies between a cell's highest filled and lowest empty levels at Γ, so tail and defect states count. The formation energy is from the elements' crystals and O₂ and N₂ molecules, with no correction. The quench is many orders of magnitude faster than any real melt's, and the glass has no hydrogen or pores, so a deposited film may be denser or lighter. This composition may crystallise or unmix when it is really melted.", "check_against_measurements": "None of these values has been checked against measurements.", "atoms_in_the_cell": {"Al": 16, "La": 9, "O": 51, "Si": 3, "Ta": 3}, "shows_crystalline_order": false, "formation_energy_ev_per_atom": -3.287, "r2scan_gap_ev": 3.81, "hse06_gap_ev": 5.186, "relaxation": {"converged": true, "steps": 10, "energy_change_ev": -0.121, "largest_force_left_ev_per_angstrom": 0.053}, "structure_from_the_learned_potential": {"cubic_cell_side_angstrom": 10.38, "positions_angstrom": {"Al": [[8.717, 4.782, 6.245], [0.245, 2.814, 1.489], [8.109, 7.272, 7.631], [0.017, 7.155, 4.334], [0.56, 2.211, 6.017], [5.708, 6.121, 5.726], [1.777, 2.37, 9.157], [5.167, 9.069, 2.104], [8.26, 2.798, 2.996], [10.096, 9.44, 6.256], [8.362, 1.558, 6.029], [6.827, 8.545, 4.906], [0.484, 4.638, 4.05], [2.838, 10.03, 8.186], [4.438, 0.749, 9.997], [6.03, 3.629, 4.751]], "La": [[8.606, 1.17, 9.515], [1.516, 7.685, 1.681], [3.074, 4.343, 6.681], [4.745, 7.089, 8.887], [5.147, 5.882, 2.296], [3.366, 8.635, 5.039], [8.853, 9.921, 2.877], [9.195, 5.193, 10.101], [4.36, 2.046, 2.587]], "O": [[7.609, 3.313, 9.269], [8.105, 1.634, 4.297], [1.625, 2.054, 2.3], [4.689, 4.778, 4.799], [5.81, 7.998, 0.816], [8.044, 6.681, 0.909], [0.668, 1.001, 4.63], [1.211, 9.532, 7.568], [7.048, 4.668, 5.712], [2.71, 0.895, 9.491], [9.769, 3.779, 2.922], [1.619, 6.14, 7.539], [3.535, 4.077, 1.843], [2.737, 8.382, 9.045], [0.282, 7.157, 9.92], [3.384, 0.179, 6.571], [1.384, 3.607, 5.113], [9.29, 3.114, 6.242], [9.773, 7.796, 2.855], [7.188, 7.696, 9.057], [2.793, 3.782, 9.601], [0.236, 2.332, 10.058], [3.067, 6.183, 0.472], [9.742, 0.75, 6.772], [5.639, 9.646, 5.699], [3.816, 8.069, 2.702], [5.632, 5.084, 10.363], [9.693, 5.665, 5.055], [8.102, 9.474, 0.442], [5.274, 2.236, 0.035], [8.766, 5.629, 7.801], [6.525, 9.388, 3.189], [1.33, 6.129, 3.571], [6.619, 3.537, 3.054], [0.972, 4.48, 0.966], [8.882, 1.929, 1.547], [4.57, 0.089, 1.238], [8.561, 9.148, 5.162], [3.106, 0.413, 3.716], [7.107, 1.179, 7.21], [9.576, 8.208, 7.534], [5.995, 7.056, 4.187], [4.724, 2.48, 7.816], [0.935, 9.935, 2.373], [0.836, 8.382, 5.283], [5.231, 5.015, 7.802], [1.546, 2.531, 7.452], [4.215, 6.95, 6.432], [4.84, 10.15, 8.588], [5.263, 2.087, 5.156], [6.935, 7.324, 6.394]], "Si": [[2.591, 4.629, 0.621], [7.389, 8.011, 0.282], [1.571, 0.736, 3.291]], "Ta": [[1.027, 7.684, 8.299], [5.751, 3.656, 9.146], [5.225, 0.866, 6.694]]}}, "structure_relaxed_by_dft": {"cubic_cell_side_angstrom": 10.38, "positions_angstrom": {"Al": [[8.722, 4.777, 6.244], [0.219, 2.801, 1.48], [8.116, 7.278, 7.627], [0.04, 7.159, 4.353], [0.559, 2.225, 6.001], [5.729, 6.141, 5.708], [1.77, 2.365, 9.135], [5.181, 9.059, 2.097], [8.248, 2.809, 2.989], [10.125, 9.457, 6.267], [8.359, 1.535, 6.011], [6.838, 8.58, 4.905], [0.488, 4.649, 4.042], [2.826, 10.025, 8.192], [4.432, 0.748, 9.998], [6.036, 3.624, 4.754]], "La": [[8.606, 1.128, 9.405], [1.48, 7.717, 1.68], [3.074, 4.377, 6.652], [4.723, 7.03, 8.926], [5.081, 5.885, 2.327], [3.418, 8.614, 5.053], [8.867, 9.932, 2.87], [9.188, 5.172, 10.088], [4.354, 2.024, 2.589]], "O": [[7.597, 3.298, 9.24], [8.092, 1.649, 4.289], [1.599, 2.052, 2.297], [4.704, 4.786, 4.784], [5.848, 7.971, 0.833], [8.118, 6.7, 0.877], [0.63, 1.003, 4.612], [1.196, 9.552, 7.596], [7.047, 4.674, 5.715], [2.702, 0.898, 9.487], [9.764, 3.783, 2.927], [1.641, 6.141, 7.527], [3.508, 4.057, 1.842], [2.737, 8.369, 9.007], [0.29, 7.16, 9.926], [3.387, 0.19, 6.59], [1.39, 3.603, 5.092], [9.287, 3.108, 6.225], [9.798, 7.807, 2.875], [7.172, 7.684, 9.043], [2.779, 3.767, 9.604], [0.219, 2.326, 10.024], [3.051, 6.161, 0.471], [9.746, 0.765, 6.795], [5.641, 9.652, 5.725], [3.808, 8.067, 2.681], [5.664, 5.067, 0.045], [9.709, 5.669, 5.067], [8.11, 9.474, 0.41], [5.211, 2.255, 0.082], [8.764, 5.63, 7.803], [6.517, 9.425, 3.194], [1.355, 6.137, 3.586], [6.6, 3.533, 3.052], [0.954, 4.475, 0.958], [8.889, 1.942, 1.539], [4.568, 0.064, 1.227], [8.564, 9.215, 5.155], [3.092, 0.436, 3.718], [7.133, 1.145, 7.229], [9.58, 8.221, 7.533], [5.929, 7.113, 4.195], [4.763, 2.461, 7.845], [0.936, 9.937, 2.379], [0.858, 8.375, 5.314], [5.221, 4.981, 7.861], [1.565, 2.533, 7.428], [4.238, 6.919, 6.473], [4.845, 10.152, 8.595], [5.277, 2.084, 5.168], [6.982, 7.325, 6.357]], "Si": [[2.574, 4.612, 0.617], [7.407, 8.007, 0.257], [1.557, 0.744, 3.292]], "Ta": [[1.021, 7.675, 8.295], [5.739, 3.654, 9.2], [5.208, 0.871, 6.718]]}}, "run_times": ["a learned potential's quench at 7 K/ps in LAMMPS, 4 melts to a run, 4 runs (399 to 402 atoms): 2,458 to 2,512 s each on 4 vCPUs (Intel Xeon).", "a learned potential's quench of 6 small cells in LAMMPS (82 atoms): 144 s on 4 vCPUs (Intel Xeon).", "r²SCAN relaxation, 6 runs (79 to 82 atoms): 30 to 78 s each on 16 vCPUs (AMD EPYC, Intel Xeon).", "r²SCAN single point, 6 runs (79 to 82 atoms): 7 to 22 s each on 16 vCPUs (AMD EPYC, Intel Xeon).", "HSE06 single point, 6 runs (79 to 82 atoms): 14 to 25 s each on 16 vCPUs (AMD EPYC, Intel Xeon)."]}